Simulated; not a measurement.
{"material": "C2/m As₂Te₃(100) on R-3 Y₆WO₁₂(10-11)", "family": "junctions of semiconductors and insulators", "design": {"substrate": "Y6WO12", "film": "As2Te3", "fit": 1}, "method": "One abrupt interface between two stoichiometric slabs in vacuum, at 0 K, with the film strained to the substrate. Indices are on the axes of each space group's standard setting. Each crystal was relaxed beforehand in r²SCAN+rVV10 in VASP. The learned potential PET-MAD ranked its faces and endings, and with D3 chose the arrangement, and but for magnetic metals and some other magnets set the film's thinning and inner displacements and each slab's far face, which DFT holds as they are. r²SCAN+rVV10 in our DFT code (PAW, 480 eV, dipole correction) relaxed up to 6 Å on each side of the interface, and the same atoms of each slab alone, for up to three pairs of endings. The values are those of the pair with the highest work of separation less the cost of its two cuts, which is the potential's less what the bare slabs gain in DFT. Band edges are those of the unstrained bulk crystals in HSE06, plus any spin–orbit shift from r²SCAN in VASP, lined up by the atoms' potentials in each slab's middle, and followed to the interface along any field there.", "check_against_measurements": {"summary": "The valence offsets were compared with published measurements on 103 pairs, whatever face was measured, and the conduction offsets on 40, many of them derived from measured gaps. They were 0.91 and 0.93 eV off (root mean square). Half of the valence offsets were within 0.38 eV, but 19 missed by over 1 eV, and the worst by 3.9 eV. Sorted afterwards, those with a face that is said to be made neutral by a partly filled plane, or with a warning of a field, did no better than predicting no change, and those with a gap of over 6 eV were about 1.2 eV off. The work and the dipole are unchecked. About a fifth of the library was added after this comparison: most of its magnets, ordered alloys and semimetals, every crystal of over 24 atoms, and those with Pr, Nd or a noble gas.", "properties": {"valence offset": {"bar": "missed, with a mean error in a change of 0.92 eV, against a bar of 0.35 and 1.76 for predicting no change", "least_change_taken_as_resolved": "0.95 eV"}, "conduction offset": {"bar": "missed, with a mean error in a change of 0.70 eV, against a bar of 0.35 and 1.42 for predicting no change", "least_change_taken_as_resolved": "0.95 eV"}}}, "known_limit": "Our DFT code often warns that a k-mesh, which is shifted off Γ, lacks the crystal's symmetry. For 107 bulk crystals with that warning, the HSE06 gaps were within 0.1 eV of VASP's. Its effect on the slabs is untested.", "warnings": ["Spin–orbit coupling may close or invert As₂Te₃'s gap, which these edges don't allow for, so they may be out by a few tenths of an eV.", "Nothing tests how far the two crystals would react in time, or whether this interface could be grown. Other faces, endings or oxygen contents can give very different values."], "substrate": {"formula": "Y6WO12", "space_group": "R-3", "lattice_lengths_A": [9.737, 9.737, 9.293], "face": "(10-11)", "cells_in_the_ending": 1, "outer_planes_before_relaxing": "YO₂, YO at 0.8 Å, YO at 1.7 Å, O₂ at 2.4 Å", "on_the_relaxed_bare_face": "each element's outermost atom lies at a depth of 0.0 Å for O, 0.3 Å for Y and 2.6 Å for W", "hse06_gap_eV": 4.42, "r2scan_rvv10_gap_without_spin_orbit_coupling_eV": 3.46, "spin_orbit_coupling_included": true, "bare_ionisation_energy_eV": 7.18, "bare_electron_affinity_eV": 2.76}, "film": {"formula": "As2Te3", "space_group": "C2/m", "lattice_lengths_A": [14.653, 4.022, 10.022], "face": "(100)", "cells_in_the_ending": 1, "outer_planes_before_relaxing": "Te, AsTe at 1.3 Å, AsTe at 2.6 Å", "on_the_relaxed_bare_face": "each element's outermost atom lies at a depth of 0.0 Å for Te and 1.2 Å for As", "note": "The lattice lengths are the unstrained crystal's, and the bare levels the strained film's.", "hse06_gap_eV": 0.67, "r2scan_rvv10_gap_without_spin_orbit_coupling_eV": 0.57, "spin_orbit_coupling_included": true, "bare_ionisation_energy_eV": 4.94, "bare_electron_affinity_eV": 4.27}, "fit": "2 cells of As₂Te₃(100) on 2 of Y₆WO₁₂(10-11), with [010] along [10-1-2], in 81.5 Å² and 194 atoms; the film is strained by +4.0% and −2.9% in the plane and −0.1% along its normal", "values": {"valence_offset_eV": 2.31, "conduction_offset_eV": -1.44, "work_of_separation_J_per_m2": 0.4, "shortest_distance_across_A": 2.66, "interface_dipole_eV": 0.07, "alignment": "straddling (type I), with the lower conduction edge in As₂Te₃ and the higher valence edge in As₂Te₃"}, "standard_errors": {"work_of_separation_J_per_m2": 0.07, "valence_offset_eV": 0.36, "conduction_offset_eV": 0.36, "interface_dipole_eV": 0.58, "shortest_distance_across_A": 0.3}, "definitions": {"valence_offset_eV": "The film's valence edge less the substrate's.", "conduction_offset_eV": "The film's conduction edge less the substrate's.", "work_of_separation_J_per_m2": "The energy to part the interface into two relaxed slabs, with the film still strained.", "shortest_distance_across_A": "The shortest distance between an atom of the substrate and one of the film.", "interface_dipole_eV": "How far joining raises the film's levels against the substrate's, from where a common vacuum level puts them.", "standard_errors": "Rough allowances for tied endings, a field in a slab, charge in r²SCAN's bands or a semimetal's gap on the k-mesh. They aren't statistical, and leave out the method's own error."}, "search": ["the learned potential PET-MAD, with D3's dispersion, relaxed 96 placings of 3 pairs of endings, and has a work of separation of 0.47 J/m² for this one", "Y₆WO₁₂ ends, before relaxing and in one cell of its face, in YO₂, YO at 0.8 Å, YO at 1.7 Å, O₂ at 2.4 Å", "As₂Te₃ ends, before relaxing and in one cell of its face, in Te, AsTe at 1.3 Å, AsTe at 2.6 Å"], "other_endings": ["in the same DFT with Y₆WO₁₂ ending in YO, YO₂ at 0.7 Å, YO₂ at 1.8 Å, YO at 2.5 Å, which ranks 0.01 J/m² behind: valence offset +1.58 eV, conduction offset −2.17 eV, dipole +1.24 eV and work of separation 0.54 J/m², with a bare ionisation energy of 5.28 eV for Y₆WO₁₂ and Te–O nearest across (its joined cell's furthest atom, of As, moved 0.51 Å)", "in the same DFT with Y₆WO₁₂ ending in YO, O₂ at 0.8 Å, WO at 1.2 Å, O at 1.6 Å, which ranks 0.09 J/m² behind: valence offset +3.50 eV, conduction offset −0.25 eV, dipole +1.11 eV and work of separation 0.47 J/m², with a bare ionisation energy of 7.32 eV for Y₆WO₁₂ and As–O nearest across (its joined cell's furthest atom, of As, moved 1.28 Å; less sure, for a rearranged joined cell)", "another pair of endings ties with the first, in this ranking or in the potential's alone, so its values could have come first"], "bonding": "shortest distance across 2.66 Å (Te–O, the film's atom first); contacts within 1.17 times their covalent radii and 0.7 Å of both atoms' shortest: Te–Y 3.7 per nm² at 3.25–3.52 Å", "structure": {"cell_A": [[5.452, 6.345, 0.0], [-7.385, 6.345, 0.0], [0.0, 0.0, 61.44]], "symbols": "O O Y Y O O Y O O W O O Y O O Y Y O O O O Y Y O O Y O O W O O Y O O Y Y O O O O Y Y O O Y O O W O O Y O O Y Y O O O O Y Y O O Y O O W O O Y O O Y Y O O O O Y Y O O Y O O W O O Y O O Y Y O O O O Y Y O O Y O O W O O Y O O Y Y O O Te As Te As Te Te As Te As Te Te As Te As Te Te As Te As Te Te As Te As Te Te As Te As Te Te As Te As Te Te As Te As Te Te As Te As Te Te As Te As Te Te As Te As Te Te As Te As Te Te As Te As Te Te As Te As Te Te As Te As Te Te As Te As Te", "substrate_atoms": 114, "positions_from_the_learned_potential_A": [[-3.04, 7.25, 6.91], [0.57, 2.7, 7.03], [-4.77, 8.25, 7.3], [0.8, 4.57, 7.95], [3.01, 4.14, 7.78], [-6.02, 6.66, 8.22], [-1.62, 7.76, 8.37], [-1.95, 10.16, 9.14], [-4.1, 8.56, 9.46], [-3.76, 10.49, 9.57], [3.79, 6.0, 9.74], [1.66, 4.47, 10.01], [-5.18, 6.79, 10.45], [0.28, 1.54, 10.54], [-3.29, 10.33, 11.42], [0.05, 3.51, 11.48], [-1.91, 6.52, 11.95], [0.1, 5.68, 12.07], [-4.01, 7.17, 12.22], [-1.79, 8.49, 13.07], [1.49, 3.64, 13.22], [-3.89, 9.14, 13.34], [1.55, 5.78, 13.81], [3.92, 5.35, 13.92], [-5.14, 7.76, 14.66], [0.32, 2.59, 14.87], [-0.08, 4.93, 15.31], [-3.12, 9.65, 15.57], [-2.9, 11.57, 15.77], [-1.72, 7.13, 15.97], [2.63, 5.51, 16.23], [-4.18, 7.85, 16.66], [1.28, 2.68, 16.87], [-2.34, 11.43, 17.61], [1.01, 4.66, 17.73], [0.03, 1.3, 18.2], [-5.36, 6.8, 18.32], [-3.05, 8.3, 18.46], [0.14, 3.27, 19.32], [2.46, 4.76, 19.46], [-2.93, 10.25, 19.6], [-3.92, 6.91, 20.06], [-1.53, 6.46, 20.13], [-4.14, 8.88, 20.98], [1.32, 3.64, 21.09], [0.89, 5.97, 21.54], [-2.18, 10.78, 21.79], [5.36, 6.3, 21.98], [0.2, 1.88, 22.09], [-2.87, 6.61, 22.42], [-3.2, 9.02, 23.14], [2.15, 3.76, 23.22], [-0.44, 6.31, 23.79], [1.76, 5.84, 23.66], [0.94, 2.21, 24.26], [-4.42, 7.74, 24.5], [-1.82, 9.54, 24.63], [3.38, 7.25, 6.91], [-0.4, 9.05, 7.03], [1.64, 8.25, 7.3], [-0.17, 10.91, 7.95], [-3.41, 4.14, 7.78], [0.4, 6.66, 8.22], [-0.66, 1.41, 8.37], [-0.98, 3.82, 9.14], [2.32, 8.56, 9.46], [-2.8, 4.14, 9.57], [-2.63, 6.0, 9.74], [-4.76, 4.47, 10.01], [1.23, 6.79, 10.45], [-0.69, 7.88, 10.54], [-2.32, 3.99, 11.42], [-0.91, 9.86, 11.48], [4.51, 6.52, 11.95], [-6.32, 5.68, 12.07], [2.41, 7.17, 12.22], [-0.82, 2.14, 13.07], [0.52, 9.98, 13.22], [-2.93, 2.79, 13.34], [-4.87, 5.78, 13.81], [-2.5, 5.35, 13.92], [1.27, 7.76, 14.66], [-0.65, 8.94, 14.87], [-1.04, 11.28, 15.31], [-2.15, 3.31, 15.57], [-1.93, 5.22, 15.77], [-0.75, 0.79, 15.97], [-3.79, 5.51, 16.23], [2.23, 7.85, 16.66], [0.31, 9.02, 16.87], [-1.37, 5.09, 17.61], [-5.41, 4.66, 17.73], [-0.94, 7.65, 18.2], [1.06, 6.8, 18.32], [-2.08, 1.95, 18.46], [-0.82, 9.61, 19.32], [-3.96, 4.75, 19.47], [-1.96, 3.9, 19.6], [2.5, 6.91, 20.05], [4.88, 6.46, 20.13], [2.25, 8.88, 21.0], [0.33, 10.0, 21.11], [-5.51, 5.98, 21.53], [-1.24, 4.44, 21.81], [-1.04, 6.31, 21.99], [-0.74, 8.22, 22.11], [3.54, 6.59, 22.42], [-2.25, 2.67, 23.1], [-4.27, 3.76, 23.32], [-6.83, 6.3, 23.76], [-4.63, 5.86, 23.62], [-0.06, 8.54, 24.33], [2.02, 7.76, 24.49], [-0.9, 3.15, 24.65], [2.65, 3.28, 54.53], [0.29, 2.55, 53.33], [-0.89, 9.08, 53.16], [-3.45, 8.51, 52.05], [0.04, 5.52, 51.74], [3.93, 4.94, 51.0], [-2.68, 5.09, 50.69], [-2.52, 7.72, 49.59], [0.98, 4.68, 49.44], [-1.36, 3.98, 48.24], [-2.95, 10.82, 47.23], [2.1, 3.77, 46.03], [-1.81, 7.1, 45.86], [-1.65, 9.72, 44.76], [1.87, 6.7, 44.47], [-4.38, 9.3, 43.7], [-0.87, 6.27, 43.41], [-0.7, 8.9, 42.31], [2.78, 5.89, 42.14], [0.44, 5.19, 40.94], [-3.88, 8.86, 39.93], [1.17, 1.81, 38.73], [-0.01, 8.31, 38.56], [-2.57, 7.76, 37.46], [0.95, 4.74, 37.17], [-2.58, 10.51, 36.4], [-1.79, 4.31, 36.11], [-1.63, 6.94, 35.01], [1.86, 3.93, 34.84], [-0.48, 3.23, 33.64], [-2.08, 10.07, 32.63], [-4.48, 9.33, 31.34], [-0.93, 6.34, 31.33], [-0.82, 8.83, 30.25], [2.79, 5.87, 29.93], [-3.42, 8.45, 29.1], [0.05, 5.43, 28.84], [0.23, 8.1, 27.77], [3.75, 5.06, 27.6], [1.4, 4.47, 26.53], [-0.07, 0.11, 54.53], [3.02, 5.72, 53.33], [-3.61, 5.9, 53.16], [-6.18, 5.34, 52.05], [-2.69, 2.35, 51.74], [1.21, 1.77, 51.0], [0.05, 8.26, 50.69], [-5.24, 4.54, 49.59], [-1.74, 1.51, 49.44], [1.37, 7.15, 48.24], [-5.68, 7.65, 47.23], [-0.63, 0.59, 46.03], [-4.53, 3.93, 45.86], [-4.37, 6.55, 44.76], [-0.85, 3.53, 44.47], [-7.11, 6.13, 43.7], [-3.59, 3.1, 43.41], [-3.43, 5.73, 42.31], [0.06, 2.72, 42.14], [-2.28, 2.02, 40.94], [-6.6, 5.69, 39.93], [3.89, 4.98, 38.73], [-2.73, 5.14, 38.56], [-5.3, 4.59, 37.46], [-1.78, 1.56, 37.17], [-5.31, 7.34, 36.4], [0.93, 7.49, 36.11], [-4.35, 3.77, 35.01], [-0.87, 0.76, 34.84], [2.24, 6.4, 33.64], [-4.8, 6.9, 32.63], [-1.71, 12.5, 31.46], [-3.65, 3.14, 31.32], [-3.48, 5.8, 30.13], [0.03, 2.73, 29.98], [-6.17, 5.36, 29.11], [2.73, 8.67, 28.89], [-2.53, 4.92, 27.69], [0.91, 1.54, 27.81], [4.08, 7.49, 26.43]], "relaxed_positions_A": [[-3.04, 7.25, 6.91], [0.57, 2.7, 7.03], [-4.77, 8.25, 7.3], [0.8, 4.57, 7.95], [3.01, 4.14, 7.78], [-6.02, 6.66, 8.22], [-1.62, 7.76, 8.37], [-1.95, 10.16, 9.14], [-4.1, 8.56, 9.46], [-3.76, 10.49, 9.57], [3.79, 6.0, 9.74], [1.66, 4.47, 10.01], [-5.18, 6.79, 10.45], [0.28, 1.54, 10.54], [-3.29, 10.33, 11.42], [0.05, 3.51, 11.48], [-1.91, 6.52, 11.95], [0.1, 5.68, 12.07], [-4.01, 7.17, 12.22], [-1.79, 8.49, 13.07], [1.49, 3.64, 13.22], [-3.89, 9.14, 13.34], [1.55, 5.78, 13.81], [3.92, 5.35, 13.92], [-5.14, 7.76, 14.66], [0.32, 2.59, 14.87], [-0.08, 4.93, 15.31], [-3.12, 9.65, 15.57], [-2.9, 11.57, 15.77], [-1.72, 7.13, 15.97], [2.63, 5.51, 16.23], [-4.18, 7.85, 16.66], [1.28, 2.68, 16.87], [-2.34, 11.43, 17.61], [1.01, 4.66, 17.73], [0.03, 1.3, 18.2], [-5.36, 6.8, 18.32], [-3.05, 8.3, 18.46], [0.14, 3.27, 19.32], [2.46, 4.76, 19.45], [-2.93, 10.25, 19.6], [-3.91, 6.91, 20.06], [-1.54, 6.46, 20.13], [-4.13, 8.89, 20.98], [1.32, 3.65, 21.08], [0.89, 5.98, 21.54], [-2.17, 10.78, 21.78], [5.37, 6.3, 21.98], [0.22, 1.89, 22.08], [-2.87, 6.59, 22.41], [-3.19, 9.02, 23.13], [2.17, 3.77, 23.21], [-0.44, 6.3, 23.79], [1.77, 5.84, 23.65], [0.96, 2.22, 24.24], [-4.41, 7.75, 24.48], [-1.8, 9.58, 24.59], [3.38, 7.25, 6.91], [-0.4, 9.05, 7.03], [1.64, 8.25, 7.3], [-0.17, 10.91, 7.95], [-3.41, 4.14, 7.78], [0.4, 6.66, 8.22], [-0.66, 1.41, 8.37], [-0.98, 3.82, 9.14], [2.32, 8.56, 9.46], [-2.8, 4.14, 9.57], [-2.63, 6.0, 9.74], [-4.76, 4.47, 10.01], [1.23, 6.79, 10.45], [-0.69, 7.88, 10.54], [-2.32, 3.99, 11.42], [-0.91, 9.86, 11.48], [4.51, 6.52, 11.95], [-6.32, 5.68, 12.07], [2.41, 7.17, 12.22], [-0.82, 2.14, 13.07], [0.52, 9.98, 13.22], [-2.93, 2.79, 13.34], [-4.87, 5.78, 13.81], [-2.5, 5.35, 13.92], [1.27, 7.76, 14.66], [-0.65, 8.94, 14.87], [-1.04, 11.28, 15.31], [-2.15, 3.31, 15.57], [-1.93, 5.22, 15.77], [-0.75, 0.79, 15.97], [-3.79, 5.51, 16.23], [2.23, 7.85, 16.66], [0.31, 9.02, 16.87], [-1.37, 5.09, 17.61], [-5.41, 4.66, 17.73], [-0.94, 7.65, 18.2], [1.06, 6.8, 18.32], [-2.08, 1.95, 18.46], [-0.82, 9.61, 19.32], [-3.96, 4.75, 19.46], [-1.96, 3.9, 19.6], [2.5, 6.91, 20.05], [4.88, 6.46, 20.12], [2.26, 8.89, 21.0], [0.33, 10.0, 21.11], [-5.51, 5.98, 21.54], [-1.22, 4.43, 21.81], [-1.04, 6.31, 21.98], [-0.75, 8.22, 22.11], [3.55, 6.59, 22.42], [-2.26, 2.68, 23.09], [-4.27, 3.76, 23.31], [-6.83, 6.31, 23.76], [-4.64, 5.86, 23.63], [-0.06, 8.54, 24.33], [2.03, 7.76, 24.49], [-0.9, 3.11, 24.67], [2.65, 3.29, 54.58], [0.29, 2.56, 53.38], [-0.89, 9.09, 53.21], [-3.46, 8.52, 52.1], [0.03, 5.53, 51.79], [3.93, 4.95, 51.05], [-2.68, 5.1, 50.74], [-2.52, 7.73, 49.64], [0.98, 4.69, 49.49], [-1.36, 3.99, 48.29], [-2.96, 10.83, 47.28], [2.09, 3.78, 46.07], [-1.81, 7.11, 45.9], [-1.65, 9.73, 44.81], [1.87, 6.71, 44.52], [-4.39, 9.31, 43.75], [-0.87, 6.28, 43.46], [-0.71, 8.91, 42.36], [2.78, 5.9, 42.19], [0.44, 5.2, 40.99], [-3.88, 8.87, 39.98], [1.16, 1.81, 38.78], [-0.01, 8.32, 38.61], [-2.58, 7.77, 37.51], [0.94, 4.75, 37.22], [-2.59, 10.52, 36.45], [-1.8, 4.32, 36.16], [-1.63, 6.95, 35.06], [1.85, 3.94, 34.89], [-0.49, 3.24, 33.69], [-2.08, 10.08, 32.68], [-4.5, 9.37, 31.38], [-0.94, 6.32, 31.39], [-0.85, 8.86, 30.33], [2.73, 5.89, 29.96], [-3.44, 8.48, 29.15], [0.07, 5.44, 28.91], [0.18, 8.1, 27.81], [3.7, 5.09, 27.62], [1.35, 4.46, 26.56], [-0.08, 0.11, 54.58], [3.02, 5.73, 53.38], [-3.62, 5.91, 53.21], [-6.18, 5.35, 52.1], [-2.69, 2.36, 51.79], [1.2, 1.78, 51.05], [0.04, 8.27, 50.74], [-5.25, 4.55, 49.64], [-1.75, 1.52, 49.49], [1.37, 7.16, 48.29], [-5.68, 7.66, 47.28], [-0.63, 0.6, 46.07], [-4.54, 3.94, 45.9], [-4.38, 6.56, 44.81], [-0.86, 3.53, 44.52], [-7.11, 6.14, 43.75], [-3.6, 3.11, 43.46], [-3.43, 5.74, 42.36], [0.05, 2.73, 42.19], [-2.29, 2.03, 40.99], [-6.61, 5.69, 39.98], [3.89, 4.99, 38.78], [-2.74, 5.15, 38.61], [-5.3, 4.6, 37.51], [-1.78, 1.57, 37.22], [-5.32, 7.35, 36.45], [0.93, 7.49, 36.16], [-4.36, 3.78, 35.06], [-0.87, 0.77, 34.89], [2.24, 6.41, 33.69], [-4.81, 6.91, 32.68], [-1.72, 12.54, 31.51], [-3.67, 3.15, 31.34], [-3.5, 5.81, 30.19], [0.01, 2.73, 30.01], [-6.21, 5.38, 29.17], [2.7, 8.67, 28.89], [-2.55, 4.91, 27.75], [0.9, 1.57, 27.82], [4.03, 7.53, 26.44]], "largest_force_eV_per_A": 0.023}, "run_times": ["structure search with the learned potential PET-MAD and D3 (194 atoms): 803 s on 16 vCPUs (AMD EPYC).", "r²SCAN+rVV10 potentials and edges of a bulk crystal in our DFT code, 2 runs (10 to 19 atoms): 6 s each on 16 vCPUs (AMD EPYC, Intel Xeon).", "HSE06 band edges of a bulk crystal in our DFT code (19 atoms): 8 s on 60 vCPUs (AMD EPYC).", "HSE06 band edges of a bulk crystal in our DFT code (10 atoms): 19 s on 16 vCPUs (AMD EPYC).", "r²SCAN+rVV10 relaxation of a slab in our DFT code, 7 runs (80 to 194 atoms): 70 to 2,609 s each on 16 vCPUs (AMD EPYC, Intel Xeon).", "r²SCAN+rVV10 single point of a slab in our DFT code, 7 runs (80 to 194 atoms): 76 to 1,450 s each on 16 vCPUs (AMD EPYC, Intel Xeon)."]}